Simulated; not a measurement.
{"series": "Light impurities in AuAl₂, at Au vacancies", "what_changes": "the guest", "about": "These values are gathered from the members' own records, and the series may have further members that aren't given here. A pair of members is compared in the methods that have both. The methods disagree on it if two put it in opposite orders, each by more than any stated margin, and it's otherwise too close to tell if one is within that margin. Signs are counted likewise. A percentage is null where the mean size is within the margin. Agreement between methods doesn't show that they're right.", "quantities": [{"quantity": "the static solution energy from the guest's element, with the removed atom going to its own pure element, in eV", "methods_and_checks": ["Calculated in VASP, in an ideal crystal, at r²SCAN's structures, which began from learned potentials' searches. The other methods are single points. We found no sound measurement for this sort of guest and host, so these values are unchecked."], "members": [{"member": "H", "note": "The guest's element is taken as H₂ gas.", "r²SCAN": 3.2, "r²SCAN+rVV10": 3.14, "PBEsol": 2.87, "RPBE": 2.95}, {"member": "He", "note": "The guest's element is taken as He gas. The guest is hardly bound, or repelled, at the places tried near that vacancy, and one further off may bind it more.", "r²SCAN": 4.25, "r²SCAN+rVV10": 4.2, "PBEsol": 3.87, "RPBE": 3.86}, {"member": "B", "note": "The guest's element is taken as α-rhombohedral B. In the lowest interstitial at least one of the host's atoms has left its own site, which may take a high barrier. The values assume that such an atom stays near, though it may go off altogether and leave the guest with a vacancy. Its own record lists a doubt.", "r²SCAN": 2.02, "r²SCAN+rVV10": 1.95, "PBEsol": 2.11, "RPBE": 2.08}, {"member": "C", "note": "The guest's element is taken as diamond, which is not its standard state.", "r²SCAN": 3.58, "r²SCAN+rVV10": 3.54, "PBEsol": 3.68, "RPBE": 3.58}, {"member": "N", "note": "The guest's element is taken as N₂ gas.", "r²SCAN": 1.98, "r²SCAN+rVV10": 1.86, "PBEsol": 1.93, "RPBE": 2.3}, {"member": "O", "note": "The guest's element is taken as O₂ gas.", "r²SCAN": -0.78, "r²SCAN+rVV10": -0.88, "PBEsol": -0.73, "RPBE": -0.48}, {"member": "F", "note": "The guest's element is taken as F₂ gas.", "r²SCAN": -0.81, "r²SCAN+rVV10": -0.87, "PBEsol": -0.59, "RPBE": -0.5}, {"member": "P", "note": "The guest's element is taken as P₂ gas, which is not its standard state. In the lowest interstitial at least one of the host's atoms has left its own site, which may take a high barrier. The values assume that such an atom stays near, though it may go off altogether and leave the guest with a vacancy. By the quicker settings, the guest in the undisturbed crystal lies about 0.4 eV higher, and would have a higher solution energy, a stronger binding to vacancies and perhaps a lower barrier, by up to that much. Its own record lists a doubt.", "r²SCAN": -0.03, "r²SCAN+rVV10": -0.25, "PBEsol": -0.07, "RPBE": 0.56}, {"member": "S", "note": "The guest's element is taken as S₂ gas, which is not its standard state. In the lowest interstitial at least one of the host's atoms has left its own site, which may take a high barrier. The values assume that such an atom stays near, though it may go off altogether and leave the guest with a vacancy. By the quicker settings, the guest in the undisturbed crystal lies about 0.4 eV higher, and would have a higher solution energy, a stronger binding to vacancies and perhaps a lower barrier, by up to that much. Its own record lists a doubt.", "r²SCAN": 0.75, "r²SCAN+rVV10": 0.55, "PBEsol": 0.63, "RPBE": 1.24}, {"member": "Cl", "note": "The guest's element is taken as Cl₂ gas. In the lowest interstitial at least one of the host's atoms has left its own site, which may take a high barrier. The values assume that such an atom stays near, though it may go off altogether and leave the guest with a vacancy. By the quicker settings, the guest in the undisturbed crystal lies about 0.8 eV higher, and would have a higher solution energy, a stronger binding to vacancies and perhaps a lower barrier, by up to that much. Its own record lists a doubt.", "r²SCAN": 2.43, "r²SCAN+rVV10": 2.3, "PBEsol": 2.5, "RPBE": 2.81}, {"member": "Ar", "note": "The guest's element is taken as Ar gas.", "r²SCAN": 7.03, "r²SCAN+rVV10": 6.94, "PBEsol": 6.8, "RPBE": 6.95}, {"member": "Br", "note": "The guest's element is taken as Br₂ gas, which is not its standard state. In the lowest interstitial at least one of the host's atoms has left its own site, which may take a high barrier. The values assume that such an atom stays near, though it may go off altogether and leave the guest with a vacancy. By the quicker settings, the guest in the undisturbed crystal lies about 1.1 eV higher, and would have a higher solution energy, a stronger binding to vacancies and perhaps a lower barrier, by up to that much. Its own record lists a doubt.", "r²SCAN": 2.79, "r²SCAN+rVV10": 2.63, "PBEsol": 2.75, "RPBE": 3.17}], "agreement": {"margin": 0.03, "all methods": {"on_each_member's_sign": {"agree": 11, "disagree": 1}, "on_each_pair's_order": {"agree": 63, "disagree": 2, "too_close_to_tell": 1}}, "r²SCAN+rVV10 against r²SCAN": {"on_each_member's_sign": {"agree": 11, "disagree": 0, "too_close_to_tell": 1}, "on_each_pair's_order": {"agree": 65, "disagree": 0, "too_close_to_tell": 1}, "mean_difference": -0.108, "mean_absolute_difference_as_percent_of_the_mean_size": 4.4, "mean_absolute_difference_in_changes_between_members_as_percent_of_their_mean_size": 2.6}, "PBEsol against r²SCAN": {"on_each_member's_sign": {"agree": 11, "disagree": 0, "too_close_to_tell": 1}, "on_each_pair's_order": {"agree": 65, "disagree": 0, "too_close_to_tell": 1}, "mean_difference": -0.055, "mean_absolute_difference_as_percent_of_the_mean_size": 5.8, "mean_absolute_difference_in_changes_between_members_as_percent_of_their_mean_size": 8.1}, "RPBE against r²SCAN": {"on_each_member's_sign": {"agree": 11, "disagree": 0, "too_close_to_tell": 1}, "on_each_pair's_order": {"agree": 63, "disagree": 2, "too_close_to_tell": 1}, "mean_difference": 0.176, "mean_absolute_difference_as_percent_of_the_mean_size": 12.0, "mean_absolute_difference_in_changes_between_members_as_percent_of_their_mean_size": 13.6}}}, {"quantity": "the static binding energy of an interstitial guest to the vacancy, positive where they attract, in eV", "methods_and_checks": ["Calculated in VASP, in an ideal crystal, at r²SCAN's structures, which began from learned potentials' searches. The other methods are single points. We found no sound measurement for this sort of guest and host, so these values are unchecked."], "members": [{"member": "H", "r²SCAN": 0.91, "r²SCAN+rVV10": 0.93, "PBEsol": 0.91, "RPBE": 0.86}, {"member": "He", "note": "The guest is hardly bound, or repelled, at the places tried near that vacancy, and one further off may bind it more.", "r²SCAN": -0.08, "r²SCAN+rVV10": -0.09, "PBEsol": -0.08, "RPBE": -0.09}, {"member": "B", "note": "In the lowest interstitial at least one of the host's atoms has left its own site, which may take a high barrier. The values assume that such an atom stays near, though it may go off altogether and leave the guest with a vacancy. Its own record lists a doubt.", "r²SCAN": 3.86, "r²SCAN+rVV10": 3.81, "PBEsol": 3.38, "RPBE": 3.32}, {"member": "C", "r²SCAN": 2.67, "r²SCAN+rVV10": 2.74, "PBEsol": 2.49, "RPBE": 2.14}, {"member": "N", "r²SCAN": 2.46, "r²SCAN+rVV10": 2.47, "PBEsol": 2.21, "RPBE": 2.03}, {"member": "O", "r²SCAN": 2.02, "r²SCAN+rVV10": 2.04, "PBEsol": 1.92, "RPBE": 1.72}, {"member": "F", "r²SCAN": 1.9, "r²SCAN+rVV10": 1.91, "PBEsol": 1.78, "RPBE": 1.59}, {"member": "P", "note": "In the lowest interstitial at least one of the host's atoms has left its own site, which may take a high barrier. The values assume that such an atom stays near, though it may go off altogether and leave the guest with a vacancy. By the quicker settings, the guest in the undisturbed crystal lies about 0.4 eV higher, and would have a higher solution energy, a stronger binding to vacancies and perhaps a lower barrier, by up to that much. Its own record lists a doubt.", "r²SCAN": 3.89, "r²SCAN+rVV10": 3.84, "PBEsol": 3.34, "RPBE": 3.26}, {"member": "S", "note": "In the lowest interstitial at least one of the host's atoms has left its own site, which may take a high barrier. The values assume that such an atom stays near, though it may go off altogether and leave the guest with a vacancy. By the quicker settings, the guest in the undisturbed crystal lies about 0.4 eV higher, and would have a higher solution energy, a stronger binding to vacancies and perhaps a lower barrier, by up to that much. Its own record lists a doubt.", "r²SCAN": 3.4, "r²SCAN+rVV10": 3.41, "PBEsol": 3.08, "RPBE": 2.77}, {"member": "Cl", "note": "In the lowest interstitial at least one of the host's atoms has left its own site, which may take a high barrier. The values assume that such an atom stays near, though it may go off altogether and leave the guest with a vacancy. By the quicker settings, the guest in the undisturbed crystal lies about 0.8 eV higher, and would have a higher solution energy, a stronger binding to vacancies and perhaps a lower barrier, by up to that much. Its own record lists a doubt.", "r²SCAN": 2.9, "r²SCAN+rVV10": 2.87, "PBEsol": 2.54, "RPBE": 2.33}, {"member": "Ar", "r²SCAN": 2.52, "r²SCAN+rVV10": 2.42, "PBEsol": 1.8, "RPBE": 1.94}, {"member": "Br", "note": "In the lowest interstitial at least one of the host's atoms has left its own site, which may take a high barrier. The values assume that such an atom stays near, though it may go off altogether and leave the guest with a vacancy. By the quicker settings, the guest in the undisturbed crystal lies about 1.1 eV higher, and would have a higher solution energy, a stronger binding to vacancies and perhaps a lower barrier, by up to that much. Its own record lists a doubt.", "r²SCAN": 3.26, "r²SCAN+rVV10": 3.24, "PBEsol": 2.87, "RPBE": 2.63}], "agreement": {"margin": 0.03, "all methods": {"on_each_member's_sign": {"agree": 12, "disagree": 0}, "on_each_pair's_order": {"agree": 62, "disagree": 2, "too_close_to_tell": 2}}, "r²SCAN+rVV10 against r²SCAN": {"on_each_member's_sign": {"agree": 12, "disagree": 0}, "on_each_pair's_order": {"agree": 64, "disagree": 1, "too_close_to_tell": 1}, "mean_difference": -0.01, "mean_absolute_difference_as_percent_of_the_mean_size": 1.3, "mean_absolute_difference_in_changes_between_members_as_percent_of_their_mean_size": 3.7}, "PBEsol against r²SCAN": {"on_each_member's_sign": {"agree": 12, "disagree": 0}, "on_each_pair's_order": {"agree": 62, "disagree": 2, "too_close_to_tell": 2}, "mean_difference": -0.289, "mean_absolute_difference_as_percent_of_the_mean_size": 11.6, "mean_absolute_difference_in_changes_between_members_as_percent_of_their_mean_size": 19.8}, "RPBE against r²SCAN": {"on_each_member's_sign": {"agree": 12, "disagree": 0}, "on_each_pair's_order": {"agree": 64, "disagree": 1, "too_close_to_tell": 1}, "mean_difference": -0.434, "mean_absolute_difference_as_percent_of_the_mean_size": 17.4, "mean_absolute_difference_in_changes_between_members_as_percent_of_their_mean_size": 18.2}}}]}